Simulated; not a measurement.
{"formula": "EuAl3CmO7", "space_group": "Cmm2", "property": "Bader charges", "method": {"name": "r²SCAN, with Bader's analysis of the density", "program": "our DFT code", "known_error": "In our tests on over 100 crystals, our DFT code's and VASP's mean charges of an element differed by 0.01 e in the median, and by about 0.3 e at most, in perchlorates, where our DFT code's match a calculation with all the electrons."}, "notes": ["Sites are numbered by element in the order of the structure's list, and are given only where an element's atoms differ by 0.05 e or more.", "A Bader charge is not an oxidation state: in a salt it's usually smaller, and in an alloy it also counts how the atoms share the space.", "Our own script averages the atoms' charges, and gives any maximum of the density on a bond between two like atoms of a non-metal or metalloid to those atoms.", "Electrons between the atoms, as in an electride, count as an atom's unless the density has a maximum there.", "The values leave out spin–orbit coupling.", "The remaining notes are on the crystal's structure and ground state.", "Nearly all the compounds of Cm from which the hull is built are copies of like elements' compounds, so a missing competing phase is likelier than usual.", "r²SCAN can make the volume of a compound of divalent Eu 5% too small.", "r²SCAN can choose the wrong magnetic order in a metal."], "caution": "The crystal's structure or ground state is in some doubt; see the notes after the results.", "values": {"mean_charges_e": {"Eu": 1.65, "Al": 2.55, "Cm": 2.17, "O": -1.64}, "charges_of_unlike_sites_e": {"O1": -1.68, "O2": -1.64, "O3": -1.57, "O4": -1.57, "O5": -1.68, "O6": -1.66}, "mean_basin_volumes_Å3": {"Eu": 18.4, "Al": 3.5, "Cm": 17.7, "O": 16.0}}, "structure": {"cell": {"a": 11.064, "b": 11.08, "c": 5.17}, "sites": [["Eu", "4e", 0, 0.1604, 0], ["Al", "4c", 0.25, 0.25, 0.4928], ["Al", "4d", 0.1456, 0, 0.5288], ["Al", "4e", 0, 0.3577, 0.4509], ["Cm", "4d", 0.3383, 0, 0.9776], ["O", "2a", 0, 0, 0.6512], ["O", "2b", 0, 0.5, 0.3013], ["O", "4d", 0.1528, 0, 0.1951], ["O", "4e", 0, 0.3682, 0.7867], ["O", "8f", 0.1259, 0.2908, 0.3014], ["O", "8f", 0.2165, 0.1232, 0.6871]], "relaxed_in": "r²SCAN", "starting_structure": "a guess, made by putting other elements into another crystal's structure, with its cell estimated from like compounds, by learned potentials and a fit to DFT's volumes"}, "ground_state": {"method": "r²SCAN", "program": "our DFT code", "energy_above_hull_meV_per_atom": 2, "magnetic_order": "ferrimagnetic", "kind_of_order_is_decided_in_this_method": false}, "notes_on_the_results": {"notes": ["The remaining notes are on the crystal's structure and ground state.", "r²SCAN puts europium's filled 4f states too high, which often closes a gap, and then makes its magnetic order unreliable. In that functional the crystal's electrons nearly fill whole bands, so the real one may well be a semiconductor."]}, "run_times": {"this_property": ["Our DFT code, r²SCAN single point with Bader charges, 2 runs (24 atoms, 300 k-points, spin-polarised): 10 to 46 min each on 16 vCPUs (Intel Xeon)."]}}